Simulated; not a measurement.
{"formula": "SrAg2P4O12", "space_group": "P4/nbm", "property": "phonon spectrum", "method": {"name": "harmonic phonons by finite displacements in r²SCAN", "program": "The DFT code for the forces and phonopy 4.13 for the dynamical matrices, with our own scripts for the force constants, their interpolation and the sums", "known_error": "In our tests of r²SCAN on insulators without moments, the highest optical frequency at Γ, without any longitudinal shift, was typically 1.3% from the measured one (91 crystals) and the entropy at 298 K 1.2% (62), with nine in ten within about 6 and 4%, but one soft polar mode was 30% too low. Those tests had phonopy's usual interpolation, and not this one, which hasn't been tested against measurement. It's least sure for the softest sound waves, which it can make too stiff or too soft, and so for the displacements, above all in layers, chains or molecules."}, "notes": ["The force constants are from frozen waves at 6 distinct wavevectors, on a superlattice that is at least 10 Å across.", "The LO–TO splitting is from Born charges and ε∞ found by perturbation theory with r²SCAN.", "The optical frequencies at Γ are without the shift of the longitudinal modes.", "The sums over the modes are given whether or not the crystal survives to each temperature, and leave out anharmonicity and thermal expansion.", "An instability between the calculated wavevectors could be missed, as could a weak one to a uniform strain.", "The Debye temperature is that of a Debye spectrum with the same mean frequency, and can lie far from the usual one, which rests on the sound waves.", "The remaining notes are on the crystal's structure and ground state.", "r²SCAN puts Cu's and Ag's filled d levels too high, so such a compound's gap is typically 0.8 to 1.5 eV too narrow, and can close."], "caution": "Some of these results are doubtful; see the notes after them.", "structure": {"origin_choice": 2, "cell": {"a": 9.918, "c": 5.122}, "sites": [["Ag", "4e", 0, 0, 0], ["Sr", "2a", 0.25, 0.25, 0], ["P", "8l", 0.5374, 0.25, 0.5], ["O", "8m", 0.1397, 0.8603, 0.3799], ["O", "16n", 0.0378, 0.1929, 0.2744]], "relaxed_in": "r²SCAN", "starting_structure": "a guess, made by putting other elements into another crystal's structure, and relaxing or resizing it with learned potentials"}, "values": {"has_imaginary_modes": null, "highest_frequency_cm-1": 1334, "optical_frequencies_at_gamma_cm-1": [7, 44, 48, 48, 58, 62, 70, 70, 86, 89, 89, 90, 96, 96, 102, 108, 113, 113, 116, 116, 134, 134, 136, 142, 149, 155, 157, 157, 161, 161, 180, 182, 202, 202, 210, 210, 210, 210, 212, 214, 228, 288, 288, 298, 311, 311, 313, 320, 324, 329, 350, 350, 353, 353, 353, 371, 371, 378, 378, 408, 412, 434, 446, 451, 460, 462, 489, 489, 520, 524, 524, 548, 550, 551, 551, 553, 553, 581, 593, 640, 651, 680, 680, 691, 691, 759, 772, 868, 868, 966, 966, 991, 991, 993, 1024, 1061, 1102, 1102, 1107, 1107, 1110, 1160, 1161, 1226, 1226, 1239, 1239, 1250, 1251, 1251, 1254], "highest_longitudinal_frequency_at_gamma_cm-1": 1332, "frequencies_at_zone_boundary_cm-1": {"X": [36, 36, 45, 45, 51, 51, 57, 57, 71, 71, 75, 75, 83, 83, 91, 91, 96, 96, 102, 102, 123, 123, 137, 137, 139, 139, 141, 141, 148, 148, 155, 155, 167, 167, 202, 202, 206, 206, 208, 208, 213, 213, 222, 222, 296, 296, 299, 299, 307, 307, 326, 326, 338, 338, 353, 353, 354, 354, 374, 374, 377, 377, 410, 410, 444, 444, 454, 454, 482, 482, 506, 506, 540, 540, 549, 549, 551, 551, 554, 554, 589, 589, 645, 645, 684, 684, 691, 691, 766, 766, 868, 868, 978, 978, 992, 992, 1029, 1029, 1078, 1078, 1104, 1104, 1126, 1126, 1160, 1160, 1227, 1227, 1239, 1239, 1253, 1253, 1256, 1256], "M": [38, 38, 50, 50, 56, 56, 59, 59, 71, 71, 75, 75, 76, 76, 82, 82, 100, 100, 116, 116, 121, 121, 130, 130, 139, 139, 142, 142, 153, 153, 156, 156, 157, 157, 203, 203, 205, 205, 209, 209, 214, 214, 222, 222, 292, 292, 300, 300, 306, 306, 328, 328, 348, 348, 349, 349, 356, 356, 366, 366, 390, 390, 410, 410, 441, 441, 453, 453, 484, 484, 485, 485, 545, 545, 548, 548, 549, 549, 559, 559, 590, 590, 645, 645, 678, 678, 692, 692, 771, 771, 868, 868, 955, 955, 1006, 1006, 1039, 1039, 1068, 1068, 1102, 1102, 1131, 1131, 1159, 1159, 1229, 1229, 1238, 1238, 1248, 1248, 1261, 1261], "Z": [39, 48, 48, 51, 52, 58, 58, 76, 83, 83, 90, 90, 90, 92, 100, 100, 112, 116, 118, 127, 127, 128, 128, 139, 143, 148, 153, 153, 154, 157, 158, 164, 164, 176, 184, 193, 194, 204, 210, 210, 211, 211, 216, 243, 280, 280, 284, 287, 300, 300, 302, 319, 329, 348, 348, 355, 356, 356, 370, 370, 380, 380, 411, 418, 440, 446, 453, 458, 462, 487, 487, 508, 515, 515, 550, 553, 553, 555, 556, 556, 583, 594, 633, 648, 682, 682, 683, 683, 772, 777, 868, 869, 957, 957, 965, 965, 989, 1012, 1061, 1063, 1102, 1102, 1106, 1106, 1152, 1161, 1230, 1255, 1255, 1257, 1263, 1263, 1271, 1334], "R": [44, 44, 49, 49, 56, 56, 71, 71, 73, 73, 93, 93, 96, 96, 108, 108, 114, 114, 115, 115, 123, 123, 138, 138, 145, 145, 153, 153, 159, 159, 161, 161, 166, 166, 185, 185, 194, 194, 210, 210, 210, 210, 233, 233, 286, 286, 289, 289, 293, 293, 310, 310, 340, 340, 354, 354, 354, 354, 373, 373, 374, 374, 415, 415, 446, 446, 451, 451, 480, 480, 501, 501, 511, 511, 552, 552, 554, 554, 556, 556, 590, 590, 639, 639, 682, 682, 683, 683, 774, 774, 868, 868, 961, 961, 962, 962, 1001, 1001, 1062, 1062, 1104, 1104, 1104, 1104, 1157, 1157, 1237, 1237, 1258, 1258, 1259, 1259, 1308, 1308], "A": [45, 45, 48, 48, 55, 55, 68, 68, 71, 71, 89, 89, 97, 97, 99, 99, 101, 101, 123, 123, 133, 133, 142, 142, 150, 150, 152, 152, 156, 156, 165, 165, 166, 166, 188, 188, 192, 192, 195, 195, 224, 224, 228, 228, 287, 287, 290, 290, 294, 294, 307, 307, 346, 346, 348, 348, 355, 355, 367, 367, 382, 382, 415, 415, 442, 442, 451, 451, 484, 484, 484, 484, 527, 527, 552, 552, 552, 552, 557, 557, 590, 590, 638, 638, 682, 682, 682, 682, 776, 776, 868, 868, 951, 951, 976, 976, 999, 999, 1062, 1062, 1101, 1101, 1107, 1107, 1156, 1156, 1240, 1240, 1243, 1243, 1279, 1279, 1299, 1299]}, "dispersion_cm-1": {"(ζ, 0, 0)": {"ζ = 0": [0, 0, 0, 7, 44, 48, 49, 59, 62, 70, 76, 86, 89, 90, 90, 96, 96, 102, "…", 1239, 1250, 1251, 1251, 1254, 1255], "ζ = 1/4*": [21, 27, 33, 41, 45, 49, 53, 56, 61, 70, 79, 81, 83, 86, 90, "…", 1238, 1244, 1251, 1255, 1255, 1255], "ζ = 1/2": [36, 36, 45, 45, 51, 51, 57, 57, 71, 71, 75, 75, 83, 83, 91, 91, 96, 96, 102, 102, 123, 123, 137, 137, 139, 139, 141, 141, 148, 148, "…", 1160, 1160, 1227, 1227, 1239, 1239, 1253, 1253, 1256, 1256]}, "(ζ, ζ, 0)": {"ζ = 0": [0, 0, 0, 7, 44, 48, 49, 59, 62, 70, 76, 86, 89, 90, 90, 96, 96, 102, "…", 1239, 1250, 1251, 1251, 1254, 1255], "ζ = 1/4*": [29, 30, 39, 47, 48, 53, 55, 60, 62, 74, 78, 79, 82, 83, 87, "…", 1242, 1249, 1250, 1257, 1259], "ζ = 1/2": [38, 38, 50, 50, 56, 56, 59, 59, 71, 71, 75, 75, 76, 76, 82, 82, 100, 100, 116, 116, 121, 121, 130, 130, 139, 139, 141, 141, 153, 153, "…", 1159, 1159, 1229, 1229, 1238, 1238, 1248, 1248, 1261, 1261]}, "(0, 0, ζ)": {"ζ = 0": [0, 0, 0, 7, 46, 48, 48, 59, 62, 70, 70, 86, 89, 89, 90, 96, 96, 102, 108, 113, 113, 116, "…", 1227, 1239, 1239, 1251, 1251, 1254, 1332], "ζ = 1/4*": [39, 39, 48, 49, 52, 52, 57, 70, 73, 73, 80, 83, 86, 86, 86, 91, 103, 103, 122, 123, 123, "…", 1243, 1243, 1253, 1256, 1260, 1260, 1333], "ζ = 1/2": [39, 48, 48, 51, 52, 58, 58, 76, 83, 83, 90, 90, 90, 92, 100, 100, 112, 116, 118, 127, 127, "…", 1255, 1255, 1257, 1263, 1263, 1271, 1334]}}, "density_of_states": {"bin_width_cm-1": 100, "percent_of_modes": [14, 18, 11, 12, 8, 9, 5, 2, 2, 4, 3, 5, 6, 1]}, "mean_frequency_cm-1": 473, "mean_frequency_by_element_cm-1": {"Ag": 79, "Sr": 134, "P": 628, "O": 516}, "debye_temperature_of_the_mean_frequency_K": 908, "widest_gap_cm-1": 82, "branch_groups": [{"branches": 44, "range_cm-1": [0, 243], "kinetic_energy_percent": {"O": 47, "Ag": 27, "Sr": 13, "P": 12}}, {"branches": 14, "range_cm-1": [280, 356], "kinetic_energy_percent": {"O": 90}}, {"branches": 4, "range_cm-1": [366, 390], "kinetic_energy_percent": {"O": 83, "P": 16}}, {"branches": 2, "range_cm-1": [408, 418], "kinetic_energy_percent": {"O": 62, "P": 38}}, {"branches": 16, "range_cm-1": [434, 559], "kinetic_energy_percent": {"O": 76, "P": 24}}, {"branches": 2, "range_cm-1": [581, 595], "kinetic_energy_percent": {"O": 77, "P": 23}}, {"branches": 2, "range_cm-1": [633, 651], "kinetic_energy_percent": {"O": 52, "P": 47}}, {"branches": 4, "range_cm-1": [678, 692], "kinetic_energy_percent": {"P": 58, "O": 42}}, {"branches": 2, "range_cm-1": [759, 788], "kinetic_energy_percent": {"P": 68, "O": 32}}, {"branches": 2, "range_cm-1": [868, 869], "kinetic_energy_percent": {"O": 89, "P": 11}}, {"branches": 6, "range_cm-1": [951, 1039], "kinetic_energy_percent": {"O": 83, "P": 17}}, {"branches": 6, "range_cm-1": [1059, 1131], "kinetic_energy_percent": {"O": 79, "P": 21}}, {"branches": 2, "range_cm-1": [1152, 1161], "kinetic_energy_percent": {"O": 70, "P": 30}}, {"branches": 8, "range_cm-1": [1226, 1334], "kinetic_energy_percent": {"O": 54, "P": 46}}], "zero_point_energy_meV_per_atom": 88.0, "vibrational_free_energy_meV_per_atom": {"50 K": 88, "100 K": 85, "200 K": 75, "298 K": 57, "600 K": -27, "1000 K": -192}, "vibrational_entropy_J_per_K_mol_atoms": {"50 K": 2.3, "100 K": 6.5, "200 K": 13.9, "298 K": 19.9, "600 K": 33.4, "1000 K": 44.9}, "isochoric_heat_capacity_J_per_K_mol_atoms": {"50 K": 4.0, "100 K": 8.1, "200 K": 13.4, "298 K": 16.7, "600 K": 21.6, "1000 K": 23.5}, "isochoric_specific_heat_at_298_K_J_per_g_K": 0.512, "mean_on_site_force_constant_N_per_m": {"Ag": 54, "Sr": 108, "P": 1002, "O": 372}, "rms_displacement_along_one_axis_at_298_K_Å": null, "rms_displacement_along_one_axis_at_0_K_Å": null, "rms_displacement_by_axis_at_298_K_Å": null}, "ground_state": {"method": "r²SCAN", "program": "dft", "energy_above_hull_meV_per_atom": 0, "magnetic_order": "none"}, "notes_on_the_results": {"notes": ["For the interpolation, each force constant, apart from the dipoles' part, which is summed by Ewald's method, is shared among its pair's periodic images, with weights that fall as the seventh power of their distance, and the shares are then adjusted to meet Born and Huang's conditions of rotational invariance and zero stress. That leaves the modes at the superlattice's own wavevectors as they were calculated.", "The mode of 7 cm⁻¹ at Γ is within the calculation's noise of zero, and so might be imaginary.", "The zone's boundary is listed only where a wave doubles the cell. The softest mode there has 49% of its kinetic energy on Ag, 27% on O, 13% on P and 10% on Sr. Ag moves furthest.", "A mode at Γ or on the zone's boundary is too soft, beside the calculation's noise, to be sure of its frequency or that it's real, so the displacements are unsettled and may be far off, and the sums at 50 to 200 K are less sure than the rest.", "The dispersion's lines are in the reciprocal axes of the conventional cell, and run from Γ up to the wave that doubles the primitive cell. A point with * is interpolated, which is least sure for the lowest branches, and can make a real mode imaginary, or an imaginary one real. At ζ = 0 the longitudinal modes have their shift for that direction. Only the lowest and the highest modes are listed, and … stands for the rest."]}, "run_times": {"this_property": ["r²SCAN single point (38 atoms, 32 k-points): 32 s on 4 vCPUs (AMD EPYC).", "r²SCAN single point, 75 runs: from 16 s (38 atoms, 32 k-points) to 63 s (76 atoms, 16 k-points) on 16 vCPUs, summing to 41 min.", "r²SCAN DFPT permittivity and Born charges with their ground state (38 atoms, 24 k-points, further k-points of its own for the field's response): 27 s on 16 vCPUs (AMD EPYC).", "phonopy, phonon spectrum and thermal properties from given force constants (38 atoms): 6 s on 4 vCPUs (AMD EPYC).", "phonopy, phonon spectrum and thermal properties from given force constants (38 atoms): 42 s on 1 vCPU (Intel Xeon).", "phonopy, phonon density of states from given force constants (38 atoms): 5 s on 1 vCPU (Intel Xeon).", "phonopy, phonon dispersion from given force constants (38 atoms): 2 s on 1 vCPU (Intel Xeon).", "Together these used 11 vCPU-hours."]}}